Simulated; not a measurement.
{"property": "how strain changes a point defect's energies", "host": "anatase TiO2", "formula": "TiO2", "defect": "Mg on a site of Ti paired with a vacancy of O", "symbol": "Mg_Ti–v_O", "method": "Plane-wave PAW DFT, in a supercell of 162 sites with one k-point away from Γ, Gaussian smearing of 0.01 eV and no symmetry, at 0 K and without vibrations, dispersion or spin–orbit coupling. Each charge starts from its own lowest site, structure and spin, which a search of many sites, rebonded shapes and random moves had found in r²SCAN and HSE06, without strain and with an older build. HSE06 relaxed the atoms to 0.005 eV/Å without strain, and to 0.01 at each strain of the series. DD-r²SCAN and r²SCAN each moved the atoms again, without strain. Each method has its own lattice and elastic constants, and its cutoff's middle is 510 eV in HSE06, 570 eV in DD-r²SCAN and 570 eV in r²SCAN. DD-r²SCAN is a dielectric-dependent global hybrid on r²SCAN, whose 16.6% of exact exchange is the inverse of r²SCAN's optical permittivity. Each relaxed cell was searched for lower electronic states. A strained one starts from the unstrained structure and magnetic order, so another form may come lower under strain. Dipoles come from the stress less the perfect supercell's, averaged over the defect's own symmetry.", "known_error": "Against measurements, and as a share of their mean size, HSE06 missed the volumes of 12 dopants in Si, Ge, GaAs and diamond by 20% on average, the pressure shifts of 16 levels in Si, Ge, GaAs and InP by 19%, and the traceless dipoles of 6 defects in Si and diamond by 26%, with every clear sign right. Most of those levels' shifts are largely the band's own. No other host was checked, and so no oxide or nitride.", "definitions": "Strain and stress are positive in tension. The conventional cell's a lies along x and its b in the plane of x and y, and tensors are listed as xx, yy, zz, yz, xz and xy. The elastic dipole is minus the formation energy's slope in the strain, with the atoms' chemical potentials fixed. The relaxation volume is that energy's slope in the pressure, where 1 Å³ is 6.24 meV/GPa. It's the crystal's change of volume at a fixed number of sites. An atom's listed neighbours are only its nearest, and may leave out bonds that are over about a tenth longer. So these volumes and the series leave out the new site that a vacancy's atom may take elsewhere, which its formation volume and enthalpy would include. Under biaxial strain the crystal is a film on the named plane with a free face, and under uniaxial stress a bar along the named direction with free sides, both by linear elasticity. Slopes are for the printed orientation under each equivalent plane or direction. The series takes at each sign the one that lowers the energy most, as if the defect could turn. The values hold only for the printed form and its copies under the host's symmetry. Any form on an unlike site or along an unlike bond wasn't strained, though it can lie close in energy and have slopes of the other sign.", "notes": ["This host's static permittivity grows quickly under tension, and its inverse is extrapolated linearly, so charged states' values there are less sure.", "By the search it can also take the charge +2, at which it wasn't strained."], "host_crystal": {"space_group": "I4_1/amd", "a_b_c_Å": {"HSE06": [3.759, 3.759, 9.586], "DD-r²SCAN": [3.758, 3.758, 9.541], "r²SCAN": [3.777, 3.777, 9.581]}, "volume_per_atom_Å3": {"HSE06": 11.29, "DD-r²SCAN": 11.23, "r²SCAN": 11.39}, "bulk_modulus_GPa": {"HSE06": 201, "DD-r²SCAN": 204, "r²SCAN": 189}, "elastic_constants_in_HSE06_GPa": {"C11": 371, "C12": 164, "C13": 159, "C33": 227, "C44": 53, "C66": 67}, "band_gap_eV": {"HSE06": 3.71, "DD-r²SCAN": 4.0, "r²SCAN": 2.52}, "gap_under_pressure_meV_per_GPa": {"HSE06": -1.3, "DD-r²SCAN": -1.5, "r²SCAN": -3.4}}, "states": [{"charge": 0, "net_spin_μB": 0, "structure_in_HSE06": {"point_group_within_0.1_Å": "mm2", "in_words": "One Mg has 5 O at 1.97 to 2.02 Å, and lies on a site of Ti, which in the perfect crystal has 6 neighbours at a mean 1.94 Å. A site of O, which in the perfect crystal has 3 neighbours at a mean 1.94 Å, is empty, with 1 Mg at 2.11 Å and 2 Ti at 2.22 to 2.23 Å from its middle. The host's other largest moves are Ti by 0.30 Å.", "nearest_atoms_Å": ["Mg 0.00 0.00 1.06", "O 1.94 0.00 1.41", "O -1.95 0.00 1.41", "O 0.00 -1.85 0.28", "O 0.00 0.00 3.07", "O 0.00 1.86 0.29", "Ti 0.00 -2.17 -1.52", "Ti 0.00 2.17 -1.52"]}, "Bader_charges_and_volumes_in_HSE06": "Mg +1.76 e and 4.9 Å³; the perfect host's O -1.23 e and 13.6 Å³; the perfect host's Ti +2.45 e and 6.8 Å³", "elastic_dipole_eV": {"HSE06": [3.7, 10.4, 5.8, 0.0, 0.0, 0.0], "DD-r²SCAN": [3.0, 9.5, 5.5, 0.0, 0.0, 0.0], "r²SCAN": [2.8, 8.7, 4.9, 0.0, 0.0, 0.0]}, "relaxation_volume_Å3": {"HSE06": 5.0, "DD-r²SCAN": 4.5, "r²SCAN": 4.4}, "slopes_of_the_formation_energy": {"meV_per_%_of_biaxial_strain": {"(0 0 1)": {"HSE06": -60, "DD-r²SCAN": -49, "r²SCAN": -43}}, "meV_per_%_of_strain_under_uniaxial_stress": {"[1 0 0]": {"HSE06": 17, "DD-r²SCAN": 19, "r²SCAN": 18}, "[0 1 0]": {"HSE06": -64, "DD-r²SCAN": -58, "r²SCAN": -53}}}}], "agreement_of_the_methods": "Each of the defect's volumes and slopes has 3 methods. Of the 4 that aren't close to zero, they agree on every sign, and their range is a median 15% of the largest size.", "series_in_HSE06": {"hydrostatic_pressure": {"volume_change_%": [-1.5, 0.0, 1.5], "pressure_GPa": [3.09, 0.0, -2.93], "band_gap_eV": [3.703, 3.708, 3.711], "charge_0": {"change_in_formation_energy_meV": [86, 0, -102], "mean_distance_from_Mg_to_its_5_nearest_O_Å": [1.983, 1.998, 2.012], "mean_distance_from_an_empty_site_of_O_to_its_neighbours_Å": [2.166, 2.186, 2.206]}}, "biaxial_strain_on_(0 0 1)": {"strain_%": [-2.0, -1.0, 0.0, 1.0, 2.0], "stress_GPa": [-6.25, -3.12, 0.0, 3.17, 6.36], "volume_change_per_unit_strain": 0.6, "band_gap_eV": [3.934, 3.819, 3.708, 3.61, 3.522], "charge_0": {"change_in_formation_energy_meV": [52, 44, 0, -74, -180], "mean_distance_from_Mg_to_its_5_nearest_O_Å": [1.973, 1.985, 1.998, 2.011, 2.024], "mean_distance_from_an_empty_site_of_O_to_its_neighbours_Å": [2.147, 2.167, 2.186, 2.204, 2.222]}}, "uniaxial_stress_along_[1 0 0]_unless_another_is_named": {"strain_%": [-1.0, 0.0, 1.0], "stress_GPa": [-2.52, 0.0, 2.47], "volume_change_per_unit_strain": 0.24, "band_gap_eV": [3.755, 3.708, 3.671], "charge_0": {"direction": ["[1 0 0]", null, "[0 1 0]"], "change_in_formation_energy_meV": [-17, 0, -70], "mean_distance_from_Mg_to_its_5_nearest_O_Å": [1.995, 1.998, 2.006], "mean_distance_from_an_empty_site_of_O_to_its_neighbours_Å": [2.189, 2.186, 2.205]}}}, "run_times": ["HSE06 relaxation and search for lower states of the perfect supercell, in the DFT code (162 atoms): 39 s on one H200.", "HSE06 relaxation and search for lower states, in the DFT code (161 atoms): 1,353 s on 16 vCPUs (Intel Xeon).", "HSE06 relaxations and searches for lower states under strain of the perfect supercell, in the DFT code, 3 runs (162 atoms): 61 to 113 s each on one H200.", "HSE06 relaxations and searches for lower states under strain of the perfect supercell, in the DFT code (162 atoms): 71 s on one H100.", "HSE06 relaxations and searches for lower states under strain, in the DFT code (161 atoms): 9,567 s on 16 vCPUs (AMD EPYC).", "DD-r²SCAN relaxation and search for lower states of the perfect supercell, in the DFT code (162 atoms): 51 s on one H200.", "DD-r²SCAN relaxation and search for lower states, in the DFT code (161 atoms): 48 s on one H100.", "r²SCAN relaxation and search for lower states of the perfect supercell, in the DFT code (162 atoms): 199 s on 8 vCPUs (AMD EPYC).", "r²SCAN relaxation and search for lower states, in the DFT code (161 atoms): 278 s on 8 vCPUs (Intel Xeon)."]}